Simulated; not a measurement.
{"material": "P-62m TaN(11-20) on Pa-3 ZnSe₂(100)", "family": "metals on semiconductors and insulators", "design": {"substrate": "ZnSe2", "film": "TaN", "fit": 1}, "method": "One abrupt interface between two stoichiometric slabs in vacuum, at 0 K, with the film strained to the substrate. Indices are on the axes of each space group's standard setting. Each crystal was relaxed beforehand in r²SCAN+rVV10 in VASP. The learned potential PET-MAD ranked its faces and endings, and with D3 chose the arrangement, and but for magnetic metals and some other magnets set the film's thinning and inner displacements and each slab's far face, which DFT holds as they are. r²SCAN+rVV10 in our DFT code (PAW, 480 eV, dipole correction) relaxed up to 6 Å on each side of the interface, and the same atoms of each slab alone, for up to three pairs of endings. The values are those of the pair with the highest work of separation less the cost of its two cuts, which is the potential's less what the bare slabs gain in DFT. That pair's bare film is then compared, by its shape, with a table, made once beforehand, of the substrates that this library's calculations relaxed for the same cut of its face. Here the most like of them lies clearly above the lowest in a cell that tiles this one, of those with no more paired anions. So the film is also started from that lowest slab, strained to fit, and relaxed and run in the same way as the search's. It ends 0.34 J/m² lower, so the work of separation, the film's bare levels and the dipole are that film's. Band edges are those of the unstrained bulk crystals in HSE06, plus any spin–orbit shift, lined up by the atoms' potentials in each slab's middle, and followed to the interface along any field there. The spin–orbit shifts of ZnSe₂ are from r²SCAN in VASP.", "check_against_measurements": {"summary": "The barriers were compared with published measurements on 249 pairs, whatever face was measured and with a pair's two barriers related by its measured gap, and were 0.45 eV off for electrons and 0.53 for holes (root mean square), with the largest misses on wide gaps. Their differences between two substrates under one metal beat predicting none, though for electrons only narrowly without the gaps of over 5 eV, but those between two metals on one substrate didn't: they were 0.44 eV off against 0.38, though 70% of those measured at 0.2 eV or more had the right sign. The works were compared with those of 62 pairs, mostly from liquid drops on ceramics or glass and then raised by 28% (the median by which the solid metals' calculated surface energies exceed their liquids' measured surface tensions), and were 0.76 J/m² too high on average, most of all on nitrides, SiC and diamond, and their differences were worse than predicting none (1.04 against 0.54 J/m²). The dipole is unchecked. Where two metals' barriers were calculated to differ by 0.65 eV or more, the measured difference was typically a third of that, so a ranking of metals is the calculation's, and may not hold in real contacts. The 25 electron barriers that were calculated at 0.6 eV or less, with 1.5 eV or more for holes, were 0.5 eV too low on average. About a fifth of the library was added after this comparison: most of its magnets, ordered alloys and semimetals, every crystal of over 24 atoms, and those with Pr, Nd or a noble gas. Eleven electron barriers with those metals, seven of them Cr's, were then 0.77 eV off, or 0.43 without Cr on BN, which was 2.2 eV too low. Three more were stopped unfinished.", "properties": {"electron barrier": {"bar": "missed, with an error in a change of substrate of 0.63 eV, against a bar of 0.40 and 1.31 for predicting no change", "least_change_taken_as_resolved": "0.65 eV"}, "hole barrier": {"bar": "missed, with an error in a change of substrate of 0.80 eV, against a bar of 0.40 and 1.71 for predicting no change", "least_change_taken_as_resolved": "0.8 eV"}}, "failed": {"a barrier's change between two metals on one substrate": "an error of 0.44 eV, against a bar of 0.40 and 0.38 for predicting no change", "work of separation": "an error in a change of 1.04 J/m², against a bar of 0.45 and 0.54 for predicting no change"}}, "known_limit": "Against measurements of liquid metals on crystals with a gap, this method's works of separation did worse than predicting no change. They are those of ideal, clean faces, and can be many times the measured ones, above all on diamond, SiC and nitrides.", "warnings": ["Nothing tests how far the two crystals would react in time, or whether this interface could be grown. Other faces, endings or oxygen contents can give very different values."], "caution": "Some of these results are doubtful; see the notes after them.", "substrate": {"formula": "ZnSe2", "space_group": "Pa-3", "lattice_lengths_A": [6.28, 6.28, 6.28], "face": "(100)", "cells_in_the_ending": 1, "outer_planes_before_relaxing": "Se₂, Zn₂ at 0.7 Å, Se₂ at 1.4 Å", "on_the_relaxed_bare_face": "each element's outermost atom lies at a depth of 0.0 Å for Se and 1.0 Å for Zn", "hse06_gap_eV": 1.65, "r2scan_rvv10_gap_without_spin_orbit_coupling_eV": 1.12, "spin_orbit_coupling_included": true, "bare_ionisation_energy_eV": 5.35, "bare_electron_affinity_eV": 3.7}, "film": {"formula": "TaN", "space_group": "P-62m", "lattice_lengths_A": [5.193, 5.193, 2.905], "face": "(11-20)", "cells_in_the_ending": 1, "outer_planes_before_relaxing": "N₂, N at 0.5 Å, Ta₃ at 1.0 Å, N₂ at 2.6 Å", "on_the_relaxed_bare_face": "each element's outermost atom lies at a depth of 0.0 Å for N and 0.6 Å for Ta", "note": "The lattice lengths are the unstrained crystal's, and the bare levels the strained film's.", "bare_work_function_eV": 5.13}, "fit": "3 cells of TaN(11-20) on 2 of ZnSe₂(100), with [1-100] along [011], in 78.9 Å² and 186 atoms; the film is strained by +1.9% and −1.3% in the plane and +0.1% along its normal", "values": {"electron_barrier_eV": null, "hole_barrier_eV": null, "work_of_separation_J_per_m2": null, "shortest_distance_across_A": 2.02, "interface_dipole_eV": null}, "standard_errors": {"electron_barrier_eV": null, "hole_barrier_eV": null, "interface_dipole_eV": null}, "definitions": {"electron_barrier_eV": "The substrate's conduction edge less the Fermi level.", "hole_barrier_eV": "The Fermi level less the substrate's valence edge.", "work_of_separation_J_per_m2": "The energy to part the interface into two relaxed slabs, with the film still strained.", "shortest_distance_across_A": "The shortest distance between an atom of the substrate and one of the film.", "interface_dipole_eV": "How far joining raises the film's levels against the substrate's, from where a common vacuum level puts them.", "standard_errors": "Rough allowances for tied endings, a field in a slab, charge in r²SCAN's bands or a semimetal's gap on the k-mesh. They aren't statistical, and leave out the method's own error."}, "search": ["ZnSe₂ ends, before relaxing and in one cell of its face, in Se₂, Zn₂ at 0.7 Å, Se₂ at 1.4 Å", "TaN ends, before relaxing and in one cell of its face, in N₂, N at 0.5 Å, Ta₃ at 1.0 Å, N₂ at 2.6 Å"], "other_endings": [], "bonding": "shortest distance across 2.02 Å (N–Zn, the film's atom first); contacts within 1.17 times their covalent radii and 0.7 Å of both atoms' shortest: N–Zn 5.1 per nm² at 2.02–2.11 Å, Ta–Se 7.6 per nm² at 2.80–3.34 Å", "structure": {"cell_A": [[6.28, 6.28, 0.0], [-6.28, 6.28, 0.0], [0.0, 0.0, 50.4]], "symbols": "Se Se Zn Zn Se Se Se Se Zn Zn Se Se Se Se Zn Zn Se Se Se Se Zn Zn Se Se Se Se Zn Zn Se Se Se Se Zn Zn Se Se Se Se Zn Zn Se Se Se Se Zn Zn Se Se Se Se Zn Zn Se Se Se Se Zn Zn Se Se Se Se Zn Zn Se Se Se Se Zn Zn Se Se Se Se Zn Zn Se Se Se Se Zn Zn Se Se Se Se Zn Zn Se Se Se Se Zn Zn Se Se Ta Ta Ta N N N Ta Ta Ta N N N Ta Ta Ta N N N Ta Ta Ta N N N Ta Ta Ta N N N Ta Ta Ta N N N Ta Ta Ta N N N Ta Ta Ta N N N Ta Ta Ta N N N Ta Ta Ta N N N Ta Ta Ta N N N Ta Ta Ta N N N Ta Ta Ta N N N Ta Ta Ta N N N Ta Ta Ta N N N", "substrate_atoms": 96, "positions_from_the_learned_potential_A": [[3.84, 3.96, 6.81], [-0.7, 7.1, 6.81], [-0.21, 3.19, 7.78], [-2.92, 6.32, 7.78], [2.44, 2.52, 8.1], [0.7, 5.67, 8.1], [3.85, 5.58, 10.09], [-0.7, 8.72, 10.09], [-6.21, 6.25, 10.61], [3.08, 3.11, 10.61], [-3.83, 6.97, 11.39], [0.69, 3.83, 11.39], [3.82, 3.82, 13.15], [-0.68, 6.96, 13.15], [0.0, 3.14, 13.83], [-3.14, 6.28, 13.83], [2.46, 2.46, 14.51], [0.68, 5.6, 14.51], [3.82, 5.6, 16.29], [-0.68, 8.74, 16.29], [0.0, 0.0, 16.97], [3.14, 3.14, 16.97], [-3.82, 6.96, 17.65], [0.68, 3.82, 17.65], [3.82, 3.82, 19.43], [-0.68, 6.96, 19.43], [0.0, 3.14, 20.11], [-3.14, 6.28, 20.11], [2.46, 2.46, 20.79], [0.68, 5.6, 20.79], [3.82, 5.6, 22.57], [-0.68, 8.74, 22.57], [0.0, 0.0, 23.25], [3.14, 3.14, 23.25], [-3.82, 6.96, 23.93], [0.68, 3.82, 23.93], [-2.47, 10.07, 25.72], [-0.68, 6.9, 25.74], [0.08, 3.11, 26.35], [-3.21, 6.23, 26.25], [-3.81, 8.62, 27.03], [0.65, 5.53, 27.13], [3.8, 5.88, 29.08], [-1.09, 8.87, 28.84], [6.18, 6.22, 30.05], [3.36, 3.63, 30.06], [-3.77, 6.77, 30.5], [0.96, 3.92, 30.19], [-2.44, 3.96, 6.81], [-0.7, 0.82, 6.81], [-0.21, 9.47, 7.78], [3.36, 6.32, 7.78], [2.44, 8.8, 8.1], [-5.58, 5.67, 8.1], [-2.43, 5.58, 10.09], [-0.7, 2.44, 10.09], [0.07, 6.25, 10.61], [3.08, 9.39, 10.61], [2.45, 6.97, 11.39], [0.69, 10.11, 11.39], [-2.46, 3.82, 13.15], [5.6, 6.96, 13.15], [0.0, 9.42, 13.83], [3.14, 6.28, 13.83], [2.46, 8.74, 14.51], [0.68, 11.88, 14.51], [-2.46, 5.6, 16.29], [-0.68, 2.46, 16.29], [0.0, 6.28, 16.97], [-3.14, 3.14, 16.97], [2.46, 6.96, 17.65], [0.68, 10.1, 17.65], [-2.46, 3.82, 19.43], [5.6, 6.96, 19.43], [0.0, 9.42, 20.11], [3.14, 6.28, 20.11], [2.46, 8.74, 20.79], [0.68, 11.88, 20.79], [-2.46, 5.6, 22.57], [-0.68, 2.46, 22.57], [0.0, 6.28, 23.25], [-3.14, 3.14, 23.25], [2.46, 6.96, 23.93], [0.68, 10.1, 23.93], [-2.47, 3.8, 25.71], [5.59, 6.92, 25.78], [0.06, 9.38, 26.35], [3.05, 6.27, 26.42], [2.46, 8.73, 27.11], [0.69, 11.83, 27.14], [-2.28, 5.3, 29.43], [-0.35, 2.29, 29.07], [-0.46, 6.83, 30.15], [-2.38, 2.95, 30.3], [2.17, 7.49, 29.95], [0.48, 9.95, 30.24], [0.77, 9.01, 43.59], [-0.27, 5.88, 43.22], [-2.37, 3.78, 43.2], [-2.37, 5.88, 43.34], [-0.34, 7.9, 42.39], [1.88, 10.12, 42.38], [-2.38, 5.86, 40.96], [2.85, 9.0, 40.79], [0.77, 6.91, 40.79], [0.76, 9.0, 40.22], [-3.57, 4.67, 39.83], [-1.18, 7.06, 39.83], [0.76, 9.0, 38.23], [-0.29, 5.86, 38.22], [-2.38, 3.77, 38.22], [-2.38, 5.86, 37.67], [-0.46, 7.76, 37.2], [1.98, 10.24, 37.19], [-2.38, 5.89, 35.58], [2.83, 8.99, 35.64], [0.78, 6.93, 35.63], [0.76, 9.01, 34.97], [-3.68, 4.62, 34.69], [-1.11, 7.17, 34.64], [0.74, 8.98, 32.87], [-0.23, 5.87, 33.13], [-2.4, 3.76, 33.16], [-2.33, 5.82, 32.88], [-0.52, 7.6, 32.02], [2.09, 10.23, 32.18], [2.87, 6.92, 43.59], [1.82, 3.79, 43.22], [-0.28, 1.69, 43.2], [-0.27, 3.78, 43.34], [1.75, 5.8, 42.39], [3.97, 8.03, 42.38], [-0.28, 3.77, 40.96], [4.94, 6.91, 40.79], [2.86, 4.82, 40.79], [2.86, 6.91, 40.22], [-1.48, 2.58, 39.83], [0.91, 4.96, 39.83], [2.85, 6.91, 38.23], [1.81, 3.77, 38.22], [-0.29, 1.67, 38.22], [-0.29, 3.77, 37.67], [1.63, 5.67, 37.2], [4.08, 8.15, 37.19], [-0.28, 3.76, 35.59], [4.93, 6.89, 35.64], [2.88, 4.83, 35.63], [2.85, 6.91, 34.97], [-1.56, 2.48, 34.7], [1.02, 5.02, 34.69], [2.85, 6.94, 32.9], [1.82, 3.79, 33.04], [-0.32, 1.66, 33.12], [-0.31, 3.78, 32.89], [1.59, 5.63, 32.18], [4.17, 8.25, 32.11], [-1.32, 11.1, 43.59], [-2.37, 7.97, 43.22], [-4.46, 5.87, 43.2], [-4.46, 7.97, 43.34], [-2.44, 9.99, 42.39], [-0.21, 12.22, 42.38], [-4.47, 7.96, 40.96], [0.76, 11.09, 40.79], [-1.33, 9.01, 40.79], [-1.33, 11.1, 40.22], [-5.67, 6.76, 39.83], [-3.27, 9.15, 39.83], [-1.33, 11.1, 38.23], [-2.38, 7.96, 38.22], [-4.48, 5.86, 38.22], [-4.47, 7.95, 37.67], [-2.56, 9.86, 37.2], [-0.11, 12.34, 37.19], [-4.46, 7.96, 35.57], [0.74, 11.08, 35.64], [-1.31, 9.02, 35.62], [-1.33, 11.1, 35.0], [-5.73, 6.67, 34.65], [-3.18, 9.23, 34.61], [-1.33, 11.07, 32.96], [-2.35, 7.96, 33.01], [-4.48, 5.84, 33.03], [-4.51, 7.97, 32.79], [-2.58, 9.83, 32.03], [-0.15, 12.4, 32.08]], "relaxed_positions_A": [[3.84, 3.96, 6.81], [-0.7, 7.1, 6.81], [-0.21, 3.19, 7.78], [-2.92, 6.32, 7.78], [2.44, 2.52, 8.1], [0.7, 5.67, 8.1], [3.85, 5.58, 10.09], [-0.7, 8.72, 10.09], [-6.21, 6.25, 10.61], [3.08, 3.11, 10.61], [-3.83, 6.97, 11.39], [0.69, 3.83, 11.39], [3.82, 3.82, 13.15], [-0.68, 6.96, 13.15], [0.0, 3.14, 13.83], [-3.14, 6.28, 13.83], [2.46, 2.46, 14.51], [0.68, 5.6, 14.51], [3.82, 5.6, 16.29], [-0.68, 8.74, 16.29], [0.0, 0.0, 16.97], [3.14, 3.14, 16.97], [-3.82, 6.96, 17.65], [0.68, 3.82, 17.65], [3.82, 3.82, 19.43], [-0.68, 6.96, 19.43], [0.0, 3.14, 20.11], [-3.14, 6.28, 20.11], [2.46, 2.46, 20.79], [0.68, 5.6, 20.79], [3.82, 5.6, 22.57], [-0.68, 8.74, 22.57], [0.0, 0.0, 23.25], [3.14, 3.14, 23.25], [-3.82, 6.96, 23.93], [0.68, 3.82, 23.93], [-2.47, 10.07, 25.75], [-0.69, 6.9, 25.74], [0.1, 3.1, 26.34], [-3.24, 6.21, 26.27], [-3.8, 8.61, 27.05], [0.66, 5.55, 27.16], [3.77, 5.94, 29.27], [-1.08, 8.88, 28.88], [6.17, 6.27, 30.07], [3.37, 3.61, 30.1], [-3.78, 6.78, 30.41], [0.99, 3.99, 30.06], [-2.44, 3.96, 6.81], [-0.7, 0.82, 6.81], [-0.21, 9.47, 7.78], [3.36, 6.32, 7.78], [2.44, 8.8, 8.1], [-5.58, 5.67, 8.1], [-2.43, 5.58, 10.09], [-0.7, 2.44, 10.09], [0.07, 6.25, 10.61], [3.08, 9.39, 10.61], [2.45, 6.97, 11.39], [0.69, 10.11, 11.39], [-2.46, 3.82, 13.15], [5.6, 6.96, 13.15], [0.0, 9.42, 13.83], [3.14, 6.28, 13.83], [2.46, 8.74, 14.51], [0.68, 11.88, 14.51], [-2.46, 5.6, 16.29], [-0.68, 2.46, 16.29], [0.0, 6.28, 16.97], [-3.14, 3.14, 16.97], [2.46, 6.96, 17.65], [0.68, 10.1, 17.65], [-2.46, 3.82, 19.43], [5.6, 6.96, 19.43], [0.0, 9.42, 20.11], [3.14, 6.28, 20.11], [2.46, 8.74, 20.79], [0.68, 11.88, 20.79], [-2.46, 5.6, 22.57], [-0.68, 2.46, 22.57], [0.0, 6.28, 23.25], [-3.14, 3.14, 23.25], [2.46, 6.96, 23.93], [0.68, 10.1, 23.93], [-2.45, 3.8, 25.76], [5.58, 6.91, 25.79], [0.07, 9.37, 26.31], [3.03, 6.25, 26.41], [2.44, 8.7, 27.08], [0.67, 11.81, 27.15], [-2.31, 5.28, 29.31], [-0.32, 2.3, 29.03], [-0.61, 6.86, 30.18], [-2.31, 2.96, 30.29], [2.11, 7.66, 30.18], [0.48, 9.95, 30.32], [0.79, 9.01, 43.63], [-0.26, 5.88, 43.26], [-2.35, 3.78, 43.24], [-2.35, 5.88, 43.38], [-0.33, 7.9, 42.42], [1.9, 10.12, 42.42], [-2.36, 5.86, 40.99], [2.87, 9.0, 40.83], [0.78, 6.92, 40.82], [0.78, 9.0, 40.26], [-3.56, 4.67, 39.87], [-1.16, 7.06, 39.87], [0.78, 9.0, 38.27], [-0.27, 5.86, 38.26], [-2.37, 3.77, 38.26], [-2.36, 5.86, 37.71], [-0.45, 7.76, 37.23], [2.0, 10.24, 37.23], [-2.37, 5.88, 35.65], [2.85, 9.0, 35.67], [0.79, 6.92, 35.67], [0.77, 9.01, 35.03], [-3.63, 4.63, 34.71], [-1.11, 7.13, 34.68], [0.77, 8.98, 32.93], [-0.23, 5.86, 33.12], [-2.39, 3.77, 33.13], [-2.32, 5.83, 32.73], [-0.52, 7.63, 32.07], [2.1, 10.28, 32.19], [2.88, 6.92, 43.63], [1.84, 3.79, 43.26], [-0.26, 1.69, 43.24], [-0.26, 3.79, 43.38], [1.77, 5.81, 42.42], [3.99, 8.03, 42.42], [-0.27, 3.77, 40.99], [4.96, 6.91, 40.83], [2.88, 4.82, 40.82], [2.87, 6.91, 40.26], [-1.46, 2.58, 39.87], [0.93, 4.97, 39.87], [2.87, 6.91, 38.27], [1.82, 3.77, 38.26], [-0.27, 1.68, 38.26], [-0.27, 3.77, 37.71], [1.64, 5.67, 37.23], [4.09, 8.15, 37.23], [-0.26, 3.76, 35.66], [4.95, 6.91, 35.67], [2.88, 4.82, 35.66], [2.87, 6.92, 35.05], [-1.53, 2.51, 34.71], [1.0, 5.01, 34.71], [2.86, 6.95, 32.97], [1.85, 3.8, 33.04], [-0.29, 1.69, 33.1], [-0.29, 3.79, 32.73], [1.6, 5.65, 32.21], [4.19, 8.25, 32.14], [-1.3, 11.11, 43.63], [-2.35, 7.97, 43.26], [-4.45, 5.88, 43.24], [-4.44, 7.97, 43.38], [-2.42, 9.99, 42.42], [-0.2, 12.22, 42.42], [-4.45, 7.96, 40.99], [0.77, 11.09, 40.83], [-1.31, 9.01, 40.82], [-1.31, 11.1, 40.26], [-5.65, 6.76, 39.87], [-3.26, 9.15, 39.87], [-1.32, 11.1, 38.27], [-2.36, 7.96, 38.26], [-4.46, 5.86, 38.26], [-4.46, 7.96, 37.71], [-2.54, 9.86, 37.23], [-0.09, 12.34, 37.23], [-4.45, 7.95, 35.65], [0.77, 11.1, 35.66], [-1.31, 9.0, 35.65], [-1.31, 11.09, 35.06], [-5.71, 6.7, 34.67], [-3.19, 9.2, 34.65], [-1.3, 11.08, 33.01], [-2.35, 7.95, 33.03], [-4.46, 5.85, 33.01], [-4.5, 8.0, 32.64], [-2.54, 9.84, 32.09], [-0.12, 12.4, 32.12]], "largest_force_eV_per_A": 0.078}, "notes_on_the_results": {"warnings": ["The Fermi level has reached r²SCAN's own valence band, whose carriers hold it back, so the barriers are less sure. The edges are read just behind the relaxed atoms.", "Alone, the slab of TaN has rearranged, moving an atom of Ta by 1.5 Å. Its bare levels are that slab's, and the work is measured against it.", "The joined cell is the search's own, and wasn't started again from the lower bare film, so it may not be the lowest. A lower one would have a higher work, and could have another line-up and dipole.", "The comparison with measurements had each search's own bare slabs and joined cell, so it doesn't test a work that is found this way."], "why_null": "Values of work_of_separation_J_per_m2, electron_barrier_eV, hole_barrier_eV and interface_dipole_eV that aren't known to be sound are left out."}, "run_times": ["structure search with the learned potential PET-MAD and D3 (186 atoms): 281 s on 16 vCPUs (AMD EPYC).", "r²SCAN+rVV10 potentials and edges of a bulk crystal in our DFT code (12 atoms): 4 s on 16 vCPUs (AMD EPYC).", "HSE06 band edges of a bulk crystal in our DFT code (12 atoms): 35 s on 16 vCPUs (Intel Xeon).", "r²SCAN+rVV10 relaxation of a slab in our DFT code, 3 runs (90 to 186 atoms): 69 to 1,057 s each on 16 vCPUs (AMD EPYC, Intel Xeon).", "r²SCAN+rVV10 single point of a slab in our DFT code (186 atoms): 470 s on 60 vCPUs (Intel Xeon).", "r²SCAN+rVV10 single point of a slab in our DFT code, 2 runs (90 to 96 atoms): 95 to 164 s each on 16 vCPUs (Intel Xeon).", "r²SCAN+rVV10 relaxation of the film that starts from the table's slab in our DFT code (90 atoms): 58 s on 16 vCPUs (Intel Xeon).", "r²SCAN+rVV10 single point of the film that starts from the table's slab in our DFT code (90 atoms): 212 s on 16 vCPUs (Intel Xeon).", "HSE06 band edges of ZnSe₂, at listed points and over the zone, in our DFT code (12 atoms): 25 s on 16 vCPUs (AMD EPYC)."]}